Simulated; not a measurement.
{"material": "I4/mcm Mo₅Si₃(110) on P6₃/mmc GaSe(0001)", "family": "metals on semiconductors and insulators", "design": {"substrate": "GaSe P6_3/mmc", "film": "Mo5Si3", "fit": 1}, "method": "One abrupt interface between two stoichiometric slabs in vacuum, at 0 K, with the film strained to the substrate. Indices are on the axes of each space group's standard setting. Each crystal was relaxed beforehand in r²SCAN+rVV10 in VASP. The learned potential PET-MAD ranked its faces and endings, and with D3 chose the arrangement, and but for magnetic metals and some other magnets set the film's thinning and inner displacements and each slab's far face, which DFT holds as they are. r²SCAN+rVV10 in our DFT code (PAW, 480 eV, dipole correction) relaxed up to 6 Å on each side of the interface, and the same atoms of each slab alone, for up to three pairs of endings. The values are those of the pair with the highest work of separation less the cost of its two cuts, which is the potential's less what the bare slabs gain in DFT. Band edges are those of the unstrained bulk crystals in HSE06, plus any spin–orbit shift from r²SCAN in VASP, lined up by the atoms' potentials in each slab's middle, and followed to the interface along any field there.", "check_against_measurements": {"summary": "The barriers were compared with published measurements on 249 pairs, whatever face was measured and with a pair's two barriers related by its measured gap, and were 0.45 eV off for electrons and 0.53 for holes (root mean square), with the largest misses on wide gaps. Their differences between two substrates under one metal beat predicting none, though for electrons only narrowly without the gaps of over 5 eV, but those between two metals on one substrate didn't: they were 0.44 eV off against 0.38, though 70% of those measured at 0.2 eV or more had the right sign. The works were compared with those of 62 pairs, mostly from liquid drops on ceramics or glass and then raised by 28% (the median by which the solid metals' calculated surface energies exceed their liquids' measured surface tensions), and were 0.76 J/m² too high on average, most of all on nitrides, SiC and diamond, and their differences were worse than predicting none (1.04 against 0.54 J/m²). The dipole is unchecked. Where two metals' barriers were calculated to differ by 0.65 eV or more, the measured difference was typically a third of that, so a ranking of metals is the calculation's, and may not hold in real contacts. The 25 electron barriers that were calculated at 0.6 eV or less, with 1.5 eV or more for holes, were 0.5 eV too low on average. About a fifth of the library was added after this comparison: most of its magnets, ordered alloys and semimetals, every crystal of over 24 atoms, and those with Pr, Nd or a noble gas. Eleven electron barriers with those metals, seven of them Cr's, were then 0.77 eV off, or 0.43 without Cr on BN, which was 2.2 eV too low. Three more were stopped unfinished.", "properties": {"electron barrier": {"bar": "missed, with an error in a change of substrate of 0.63 eV, against a bar of 0.40 and 1.31 for predicting no change", "least_change_taken_as_resolved": "0.65 eV"}, "hole barrier": {"bar": "missed, with an error in a change of substrate of 0.80 eV, against a bar of 0.40 and 1.71 for predicting no change", "least_change_taken_as_resolved": "0.8 eV"}}, "failed": {"a barrier's change between two metals on one substrate": "an error of 0.44 eV, against a bar of 0.40 and 0.38 for predicting no change", "work of separation": "an error in a change of 1.04 J/m², against a bar of 0.45 and 0.54 for predicting no change"}}, "known_limit": "Against measurements of liquid metals on crystals with a gap, this method's works of separation did worse than predicting no change. They are those of ideal, clean faces, and can be many times the measured ones, above all on diamond, SiC and nitrides.", "warnings": ["Nothing tests how far the two crystals would react in time, or whether this interface could be grown. Other faces, endings or oxygen contents can give very different values."], "substrate": {"formula": "GaSe", "space_group": "P6_3/mmc", "lattice_lengths_A": [3.757, 3.757, 16.024], "face": "(0001)", "cells_in_the_ending": 1, "outer_planes_before_relaxing": "Se, Ga at 1.2 Å", "on_the_relaxed_bare_face": "each element's outermost atom lies at a depth of 0.0 Å for Se and 1.2 Å for Ga", "hse06_gap_eV": 1.79, "r2scan_rvv10_gap_without_spin_orbit_coupling_eV": 1.41, "spin_orbit_coupling_included": true, "bare_ionisation_energy_eV": 5.44, "bare_electron_affinity_eV": 3.64}, "film": {"formula": "Mo5Si3", "space_group": "I4/mcm", "lattice_lengths_A": [9.634, 9.634, 4.892], "face": "(110)", "cells_in_the_ending": 1, "outer_planes_before_relaxing": "Mo₂Si, Mo₂ at 1.0 Å, Mo₂Si₂ at 2.4 Å", "on_the_relaxed_bare_face": "each element's outermost atom lies at a depth of 0.0 Å for Si and 0.2 Å for Mo", "note": "The lattice lengths are the unstrained crystal's, and the bare levels the strained film's.", "bare_work_function_eV": 4.6}, "fit": "3 cells of Mo₅Si₃(110) on 8 of GaSe(0001), with [1-1-3] along [5-4-10], in 97.8 Å² and 192 atoms; the film is strained by +2.4% and −4.5% in the plane and +1.3% along its normal", "values": {"electron_barrier_eV": 0.51, "hole_barrier_eV": 1.28, "work_of_separation_J_per_m2": 0.73, "shortest_distance_across_A": 2.62, "interface_dipole_eV": 0.45}, "standard_errors": {}, "definitions": {"electron_barrier_eV": "The substrate's conduction edge less the Fermi level.", "hole_barrier_eV": "The Fermi level less the substrate's valence edge.", "work_of_separation_J_per_m2": "The energy to part the interface into two relaxed slabs, with the film still strained.", "shortest_distance_across_A": "The shortest distance between an atom of the substrate and one of the film.", "interface_dipole_eV": "How far joining raises the film's levels against the substrate's, from where a common vacuum level puts them."}, "search": ["the learned potential PET-MAD, with D3's dispersion, relaxed 30 placings of 3 pairs of endings, and has a work of separation of 0.82 J/m² for this one", "GaSe ends, before relaxing and in one cell of its face, in Se, Ga at 1.2 Å", "Mo₅Si₃ ends, before relaxing and in one cell of its face, in Mo₂Si, Mo₂ at 1.0 Å, Mo₂Si₂ at 2.4 Å"], "other_endings": ["in the same DFT with Mo₅Si₃ ending in Si₂, Mo₂Si at 1.0 Å, Mo₂ at 2.0 Å, which ranks 0.44 J/m² behind: electron barrier 0.78 eV, hole barrier 1.02 eV, dipole +0.42 eV and work of separation 0.28 J/m², with a bare work function of 4.84 eV for Mo₅Si₃ and Si–Se nearest across (its joined cell's furthest atom, of Si, moved 0.15 Å)", "in the same DFT with Mo₅Si₃ ending in Si, Mo₂Si at 1.0 Å, Mo₂ at 2.0 Å (the cut goes through a plane of Si₂, and leaves it partly filled, with Si), which ranks 0.51 J/m² behind: electron barrier 0.67 eV, hole barrier 1.13 eV, dipole +0.60 eV and work of separation 0.31 J/m², with a bare work function of 4.91 eV for Mo₅Si₃ and Si–Se nearest across (its joined cell's furthest atom, of Si, moved 0.28 Å)"], "bonding": "shortest distance across 2.62 Å (Mo–Se, the film's atom first); contacts within 1.17 times their covalent radii and 0.7 Å of both atoms' shortest: Mo–Se 6.1 per nm² at 2.62–3.00 Å", "structure": {"cell_A": [[-1.879, 9.762, 0.0], [-9.394, -3.254, 0.0], [0.0, 0.0, 50.4]], "symbols": "Se Ga Ga Se Se Ga Ga Se Se Ga Ga Se Se Ga Ga Se Se Ga Ga Se Se Ga Ga Se Se Ga Ga Se Se Ga Ga Se Se Ga Ga Se Se Ga Ga Se Se Ga Ga Se Se Ga Ga Se Se Ga Ga Se Se Ga Ga Se Se Ga Ga Se Se Ga Ga Se Se Ga Ga Se Se Ga Ga Se Se Ga Ga Se Se Ga Ga Se Se Ga Ga Se Se Ga Ga Se Se Ga Ga Se Se Ga Ga Se Si Si Mo Mo Si Mo Mo Mo Mo Si Si Mo Mo Si Mo Mo Si Si Mo Mo Si Mo Mo Mo Mo Si Si Mo Mo Si Mo Mo Si Si Mo Mo Si Mo Mo Mo Mo Si Si Mo Mo Si Mo Mo Si Si Mo Mo Si Mo Mo Mo Mo Si Si Mo Mo Si Mo Mo Si Si Mo Mo Si Mo Mo Mo Mo Si Si Mo Mo Si Mo Mo Si Si Mo Mo Si Mo Mo Mo Mo Si Si Mo Mo Si Mo Mo", "substrate_atoms": 96, "positions_from_the_learned_potential_A": [[-7.52, 2.17, 7.18], [-5.64, 1.09, 8.35], [-5.64, 1.08, 10.79], [-7.52, 2.17, 11.95], [-5.64, 1.08, 15.21], [-7.52, 2.17, 16.37], [-7.52, 2.17, 18.8], [-5.64, 1.08, 19.96], [-7.52, 2.17, 23.22], [-5.64, 1.09, 24.35], [-5.64, 1.07, 26.78], [-7.43, 2.27, 28.05], [-9.39, 5.43, 7.18], [-7.52, 4.34, 8.35], [-7.51, 4.34, 10.79], [-9.39, 5.42, 11.95], [-7.52, 4.34, 15.21], [-9.39, 5.42, 16.37], [-9.39, 5.42, 18.8], [-7.52, 4.34, 19.96], [-9.39, 5.42, 23.22], [-7.52, 4.34, 24.35], [-7.48, 4.38, 26.78], [-9.29, 5.52, 28.03], [-3.76, 2.17, 7.18], [-1.88, 1.09, 8.35], [-1.88, 1.08, 10.79], [-3.76, 2.17, 11.95], [-1.88, 1.08, 15.21], [-3.76, 2.17, 16.37], [-3.76, 2.17, 18.8], [-1.88, 1.08, 19.96], [-3.76, 2.17, 23.22], [-1.88, 1.07, 24.4], [-1.89, 1.0, 26.9], [-3.77, 2.06, 28.06], [-5.64, 5.43, 7.18], [-3.76, 4.34, 8.35], [-3.76, 4.34, 10.79], [-5.64, 5.42, 11.95], [-3.76, 4.34, 15.21], [-5.64, 5.42, 16.37], [-5.64, 5.42, 18.8], [-3.76, 4.34, 19.96], [-5.64, 5.42, 23.22], [-3.75, 4.33, 24.39], [-3.76, 4.32, 26.89], [-5.64, 5.46, 27.97], [-5.64, -1.08, 7.18], [-5.64, 7.6, 8.35], [-5.64, 7.59, 10.79], [-5.64, -1.08, 11.95], [-5.64, 7.59, 15.21], [-5.64, -1.08, 16.37], [-5.64, -1.08, 18.8], [-5.64, 7.59, 19.96], [-5.64, -1.08, 23.22], [-5.64, 7.59, 24.32], [-5.64, 7.56, 26.72], [-5.63, -1.12, 27.89], [-9.39, -1.08, 7.18], [-7.52, -2.17, 8.35], [-7.51, -2.17, 10.79], [-9.39, -1.08, 11.95], [-7.52, -2.17, 15.21], [-9.39, -1.08, 16.37], [-9.39, -1.08, 18.8], [-7.52, -2.17, 19.96], [-9.39, -1.08, 23.22], [-7.53, -2.17, 24.34], [-7.51, -2.16, 26.75], [-9.39, -1.14, 28.05], [-1.88, 5.43, 7.18], [-9.4, 1.09, 8.35], [-9.39, 1.08, 10.79], [-1.88, 5.42, 11.95], [-9.39, 1.08, 15.21], [-1.88, 5.42, 16.37], [-1.88, 5.42, 18.8], [-9.39, 1.08, 19.96], [-1.88, 5.42, 23.22], [-9.38, 1.08, 24.41], [-9.34, 1.08, 26.93], [-1.83, 5.45, 28.06], [-3.76, 8.68, 7.18], [-1.88, 7.6, 8.35], [-1.88, 7.59, 10.79], [-3.76, 8.68, 11.95], [-1.88, 7.59, 15.21], [-3.76, 8.68, 16.37], [-3.76, 8.68, 18.8], [-1.88, 7.59, 19.96], [-3.76, 8.68, 23.22], [-1.87, 7.6, 24.38], [-1.83, 7.62, 26.87], [-3.82, 8.54, 28.06], [-2.09, 1.62, 43.22], [-0.84, 3.79, 43.21], [-7.92, 0.64, 42.14], [-5.67, -0.66, 42.14], [-8.05, -2.18, 42.18], [-7.95, 6.45, 41.18], [-0.63, 2.22, 41.17], [-7.42, -1.1, 39.75], [-6.16, 1.09, 39.75], [-8.7, 1.09, 39.76], [-4.89, -1.1, 39.76], [-0.65, 2.23, 38.36], [-7.93, 6.44, 38.36], [-8.05, -2.18, 37.48], [-5.68, -0.65, 37.36], [-7.91, 0.64, 37.36], [-0.85, 3.79, 36.33], [-2.1, 1.62, 36.32], [-9.16, -1.53, 35.3], [-8.8, 6.94, 35.29], [-6.8, -0.01, 35.21], [-4.79, -1.16, 34.27], [-8.79, 1.14, 34.27], [-6.19, 1.07, 32.92], [-7.41, -1.08, 32.91], [-0.54, 2.16, 32.92], [-8.02, 6.51, 32.89], [-8.81, 1.13, 31.54], [-4.79, -1.17, 31.5], [-6.79, -0.02, 30.58], [-8.85, 6.84, 30.57], [-9.1, -1.57, 30.62], [-8.98, 2.7, 43.22], [-7.73, 4.87, 43.21], [-5.41, 4.98, 42.14], [-3.16, 3.68, 42.14], [-5.54, 2.16, 42.18], [-3.57, 1.02, 41.18], [-7.52, 3.3, 41.17], [-4.92, 3.24, 39.75], [-3.66, 5.43, 39.75], [-6.2, 5.43, 39.76], [-2.38, 3.24, 39.76], [-7.54, 3.32, 38.36], [-3.54, 1.01, 38.36], [-5.54, 2.16, 37.48], [-3.17, 3.69, 37.36], [-5.41, 4.98, 37.36], [-7.73, 4.88, 36.33], [-8.98, 2.71, 36.32], [-6.66, 2.81, 35.3], [-4.42, 1.52, 35.3], [-4.29, 4.34, 35.21], [-2.29, 3.19, 34.27], [-6.29, 5.49, 34.26], [-3.67, 5.4, 32.92], [-4.9, 3.26, 32.92], [-7.4, 3.3, 32.91], [-3.68, 1.04, 32.92], [-6.29, 5.5, 31.48], [-2.27, 3.2, 31.54], [-4.28, 4.33, 30.6], [-4.43, 1.59, 30.62], [-6.69, 2.7, 30.61], [-6.48, 7.04, 43.22], [-3.35, -0.55, 43.21], [-2.91, 9.32, 42.14], [-10.05, 4.76, 42.14], [-3.04, 6.5, 42.18], [-1.06, 5.36, 41.18], [-5.01, 7.64, 41.17], [-2.41, 7.58, 39.75], [-10.55, 6.51, 39.75], [-1.81, 0.0, 39.76], [-9.27, 4.32, 39.76], [-5.03, 7.66, 38.36], [-1.04, 5.35, 38.36], [-3.04, 6.5, 37.48], [-10.06, 4.77, 37.36], [-2.9, 9.32, 37.36], [-3.35, -0.55, 36.33], [-6.48, 7.05, 36.32], [-4.16, 7.15, 35.3], [-1.92, 5.86, 35.3], [-1.78, 8.67, 35.22], [-9.18, 4.26, 34.27], [-1.9, 0.07, 34.27], [-10.55, 6.48, 32.94], [-2.42, 7.62, 32.94], [-4.95, 7.56, 32.9], [-1.15, 5.43, 32.92], [-1.89, 0.1, 31.54], [-9.19, 4.23, 31.53], [-1.78, 8.68, 30.6], [-1.98, 5.9, 30.63], [-4.1, 7.28, 30.59]], "relaxed_positions_A": [[-7.52, 2.17, 7.18], [-5.64, 1.09, 8.35], [-5.64, 1.08, 10.79], [-7.52, 2.17, 11.95], [-5.64, 1.08, 15.21], [-7.52, 2.17, 16.37], [-7.52, 2.17, 18.8], [-5.64, 1.08, 19.96], [-7.52, 2.17, 23.22], [-5.64, 1.09, 24.37], [-5.66, 1.09, 26.79], [-7.46, 2.27, 28.05], [-9.39, 5.43, 7.18], [-7.52, 4.34, 8.35], [-7.51, 4.34, 10.79], [-9.39, 5.42, 11.95], [-7.52, 4.34, 15.21], [-9.39, 5.42, 16.37], [-9.39, 5.42, 18.8], [-7.52, 4.34, 19.96], [-9.39, 5.42, 23.22], [-7.52, 4.34, 24.35], [-7.51, 4.39, 26.76], [-9.32, 5.51, 28.01], [-3.76, 2.17, 7.18], [-1.88, 1.09, 8.35], [-1.88, 1.08, 10.79], [-3.76, 2.17, 11.95], [-1.88, 1.08, 15.21], [-3.76, 2.17, 16.37], [-3.76, 2.17, 18.8], [-1.88, 1.08, 19.96], [-3.76, 2.17, 23.22], [-1.88, 1.07, 24.4], [-1.92, 1.01, 26.88], [-3.8, 2.09, 28.06], [-5.64, 5.43, 7.18], [-3.76, 4.34, 8.35], [-3.76, 4.34, 10.79], [-5.64, 5.42, 11.95], [-3.76, 4.34, 15.21], [-5.64, 5.42, 16.37], [-5.64, 5.42, 18.8], [-3.76, 4.34, 19.96], [-5.64, 5.42, 23.22], [-3.75, 4.33, 24.4], [-3.79, 4.33, 26.88], [-5.68, 5.47, 27.99], [-5.64, -1.08, 7.18], [-5.64, 7.6, 8.35], [-5.64, 7.59, 10.79], [-5.64, -1.08, 11.95], [-5.64, 7.59, 15.21], [-5.64, -1.08, 16.37], [-5.64, -1.08, 18.8], [-5.64, 7.59, 19.96], [-5.64, -1.08, 23.22], [-5.63, 7.59, 24.33], [-5.66, 7.57, 26.71], [-5.63, -1.11, 27.91], [-9.39, -1.08, 7.18], [-7.52, -2.17, 8.35], [-7.51, -2.17, 10.79], [-9.39, -1.08, 11.95], [-7.52, -2.17, 15.21], [-9.39, -1.08, 16.37], [-9.39, -1.08, 18.8], [-7.52, -2.17, 19.96], [-9.39, -1.08, 23.22], [-7.52, -2.17, 24.35], [-7.54, -2.15, 26.76], [-9.42, -1.12, 28.04], [-1.88, 5.43, 7.18], [-9.4, 1.09, 8.35], [-9.39, 1.08, 10.79], [-1.88, 5.42, 11.95], [-9.39, 1.08, 15.21], [-1.88, 5.42, 16.37], [-1.88, 5.42, 18.8], [-9.39, 1.08, 19.96], [-1.88, 5.42, 23.22], [-9.38, 1.08, 24.41], [-9.37, 1.11, 26.9], [-1.87, 5.46, 28.05], [-3.76, 8.68, 7.18], [-1.88, 7.6, 8.35], [-1.88, 7.59, 10.79], [-3.76, 8.68, 11.95], [-1.88, 7.59, 15.21], [-3.76, 8.68, 16.37], [-3.76, 8.68, 18.8], [-1.88, 7.59, 19.96], [-3.76, 8.68, 23.22], [-1.87, 7.6, 24.4], [-1.87, 7.64, 26.87], [-3.84, 8.55, 28.06], [-2.12, 1.63, 43.23], [-0.87, 3.8, 43.22], [-7.94, 0.66, 42.15], [-5.69, -0.64, 42.15], [-8.07, -2.16, 42.19], [-7.98, 6.46, 41.19], [-0.65, 2.23, 41.18], [-7.45, -1.09, 39.76], [-6.19, 1.1, 39.76], [-8.73, 1.1, 39.77], [-4.92, -1.08, 39.77], [-0.68, 2.25, 38.37], [-7.95, 6.45, 38.37], [-8.07, -2.16, 37.49], [-5.71, -0.64, 37.37], [-7.94, 0.66, 37.37], [-0.87, 3.81, 36.34], [-2.12, 1.64, 36.33], [-9.18, -1.51, 35.32], [-8.83, 6.95, 35.32], [-6.82, 0.01, 35.19], [-4.82, -1.14, 34.28], [-8.83, 1.17, 34.26], [-6.22, 1.08, 32.91], [-7.42, -1.06, 32.91], [-0.55, 2.15, 32.92], [-8.02, 6.53, 32.92], [-8.81, 1.15, 31.56], [-4.81, -1.14, 31.48], [-6.83, -0.02, 30.55], [-8.86, 6.89, 30.63], [-9.13, -1.53, 30.63], [-9.01, 2.72, 43.23], [-7.76, 4.89, 43.22], [-5.44, 4.99, 42.15], [-3.19, 3.69, 42.15], [-5.57, 2.18, 42.19], [-3.59, 1.04, 41.19], [-7.54, 3.32, 41.18], [-4.94, 3.25, 39.76], [-3.69, 5.44, 39.76], [-6.22, 5.44, 39.77], [-2.41, 3.25, 39.77], [-7.56, 3.33, 38.37], [-3.57, 1.03, 38.37], [-5.57, 2.18, 37.49], [-3.2, 3.7, 37.37], [-5.43, 5.0, 37.37], [-7.76, 4.89, 36.34], [-9.01, 2.72, 36.33], [-6.69, 2.82, 35.32], [-4.45, 1.54, 35.32], [-4.31, 4.35, 35.19], [-2.3, 3.19, 34.25], [-6.31, 5.5, 34.28], [-3.71, 5.42, 32.91], [-4.92, 3.28, 32.91], [-7.42, 3.33, 32.91], [-3.71, 1.05, 32.92], [-6.33, 5.52, 31.46], [-2.3, 3.21, 31.54], [-4.32, 4.36, 30.58], [-4.46, 1.62, 30.62], [-6.7, 2.73, 30.61], [-6.5, 7.06, 43.23], [-3.37, -0.54, 43.22], [-2.93, 9.33, 42.15], [-10.08, 4.78, 42.15], [-3.06, 6.52, 42.19], [-1.09, 5.38, 41.19], [-5.04, 7.65, 41.18], [-2.44, 7.59, 39.76], [-10.57, 6.53, 39.76], [-1.84, 0.02, 39.77], [-9.3, 4.34, 39.77], [-5.06, 7.67, 38.37], [-1.07, 5.37, 38.37], [-3.06, 6.52, 37.49], [-10.09, 4.79, 37.37], [-2.93, 9.33, 37.37], [-3.38, -0.53, 36.34], [-6.51, 7.06, 36.33], [-4.18, 7.17, 35.32], [-1.95, 5.87, 35.32], [-1.81, 8.69, 35.2], [-9.2, 4.27, 34.27], [-1.93, 0.09, 34.27], [-10.56, 6.48, 32.92], [-2.45, 7.64, 32.92], [-4.99, 7.58, 32.91], [-1.18, 5.46, 32.91], [-1.92, 0.1, 31.54], [-9.22, 4.25, 31.52], [-1.8, 8.71, 30.57], [-2.04, 5.92, 30.62], [-4.13, 7.26, 30.61]], "largest_force_eV_per_A": 0.066}, "run_times": ["structure search with the learned potential PET-MAD and D3 (192 atoms): 275 s on 16 vCPUs (AMD EPYC).", "r²SCAN+rVV10 potentials and edges of a bulk crystal in our DFT code (8 atoms): 7 s on 16 vCPUs (Intel Xeon).", "HSE06 band edges of a bulk crystal in our DFT code (8 atoms): 7 s on 16 vCPUs (AMD EPYC).", "r²SCAN+rVV10 relaxation of a slab in our DFT code, 7 runs (96 to 192 atoms): 83 to 1,587 s each on 16 vCPUs (AMD EPYC, Intel Xeon).", "r²SCAN+rVV10 single point of a slab in our DFT code, 3 runs (192 atoms): 438 to 477 s each on 60 vCPUs (Intel Xeon).", "r²SCAN+rVV10 single point of a slab in our DFT code, 4 runs (96 atoms): 143 to 342 s each on 16 vCPUs (Intel Xeon)."]}